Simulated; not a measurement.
{"series": "Core-level shifts of F in α-Al₂O₃", "what_changes": "its site, its partner and the charge", "about": "These values are gathered from the members' own records, and the series may have further members that aren't given here. A pair of members is compared in the methods that have both. The methods disagree on it if two put it in opposite orders, each by more than any stated margin, and it's otherwise too close to tell if one is within that margin. Signs are counted likewise. A percentage is null where the mean size is within the margin. Agreement between methods doesn't show that they're right.", "quantities": [{"quantity": "its F 1s shift, against the line of F_O(+1) in the same crystal, in eV", "methods_and_checks": ["Each is a ΔSCF shift in VASP, with a whole core hole, on r²SCAN's structure in a cell of 190 sites, and is positive for a higher binding energy. A small v is a vacancy. This method missed its lab check: r²SCAN's shifts of hosts' atoms were a mean 56% off those measured for the same bonds at surfaces, at interfaces and in films, mostly too large at charged defects and too small at neutral ones, and its shifts of guests were 89% off. That of Si–H in silicon had the wrong sign, and no metal's line was checked."], "members": [{"member": "C_Al–F_O(+2)", "note": "The F has 3 Al at 1.85 to 2.13 Å.", "r²SCAN": -0.1, "HSE06": -0.08, "PBEsol": -0.08}, {"member": "C_Al–F_O(0)", "note": "The F has 3 Al at 1.84 to 2.09 Å.", "r²SCAN": -0.73, "HSE06": -0.71, "PBEsol": -0.7}, {"member": "C_O–F_O(-3)", "note": "The F has 2 Al at 1.78 to 1.89 Å and 2 O at 2.26 to 2.28 Å.", "r²SCAN": -4.32, "HSE06": -4.29, "PBEsol": -4.11}, {"member": "Ca_Al–F_O(-2)", "note": "The F has 2 Al at 1.79 to 2.02 Å, 1 Ca at 2.18 Å and 4 O at 2.19 to 2.33 Å.", "r²SCAN": -4.31, "HSE06": -4.28, "PBEsol": -4.09}, {"member": "Ca_Al–F_O(0)", "note": "The F has 3 Al at 1.83 to 2.17 Å, 1 Ca at 2.09 Å and 1 O at 2.34 Å.", "r²SCAN": -0.36, "HSE06": -0.32, "PBEsol": -0.33}, {"member": "Cl_O–F_O(-2)", "note": "The F has 3 Al at 1.78 to 2.25 Å and 2 O at 2.09 to 2.17 Å.", "r²SCAN": -4.13, "HSE06": -4.09, "PBEsol": -3.89}, {"member": "Cl_O–F_O(0)", "note": "The F has 2 Al at 1.75 to 1.88 Å and 2 O at 2.28 Å.", "r²SCAN": -2.8, "HSE06": -2.77, "PBEsol": -2.64}, {"member": "F_O(-1)", "note": "The F has 2 Al at 1.73 to 1.91 Å and 2 O at 2.23 to 2.26 Å.", "r²SCAN": -3.4, "HSE06": -3.38, "PBEsol": -3.21}, {"member": "F_O–F_O(-2), its first F", "note": "The F has 3 Al at 1.77 to 2.31 Å, 1 F at 2.13 Å and 3 O at 2.18 to 2.27 Å.", "r²SCAN": -4.59, "HSE06": -4.56, "PBEsol": -4.38}, {"member": "F_O–F_O(-2), its second F", "note": "The F has 3 Al at 1.78 to 2.16 Å, 1 F at 2.13 Å and 1 O at 2.27 Å.", "r²SCAN": -3.51, "HSE06": -3.48, "PBEsol": -3.38}, {"member": "F_O–F_O(0)", "note": "The F has 2 Al at 1.74 to 1.82 Å.", "r²SCAN": -2.1, "HSE06": -2.07, "PBEsol": -1.96}, {"member": "F_O–Ga_Al(+1)", "note": "The F has 3 Al at 1.92 to 2.18 Å and 1 Ga at 2.27 Å.", "r²SCAN": -0.19, "HSE06": -0.17, "PBEsol": -0.2}, {"member": "F_O–Ga_Al(-1)", "note": "The F has 3 Al at 1.77 to 2.05 Å, 1 O at 2.21 Å and 1 Ga at 2.31 Å.", "r²SCAN": -1.99, "HSE06": -1.98, "PBEsol": -1.84}, {"member": "F_O–Ge_Al(0)", "note": "The F has 3 Al at 1.79 to 2.08 Å, 1 O at 2.26 Å and 1 Ge at 2.33 Å.", "r²SCAN": -1.34, "HSE06": -1.3, "PBEsol": -1.2}, {"member": "F_O–H_i(-2)", "note": "The F has 2 Al at 1.71 to 1.83 Å and 1 O at 2.22 Å.", "r²SCAN": -3.55, "HSE06": -3.51, "PBEsol": -3.38}, {"member": "F_O–H_i(0)", "note": "The F has 3 Al at 1.76 to 2.16 Å and 1 O at 2.25 Å.", "r²SCAN": -2.6, "HSE06": -2.59, "PBEsol": -2.47}, {"member": "F_O–Hf_Al(-2)", "note": "The F has 2 Al at 1.82 to 1.93 Å, 5 O at 2.16 to 2.36 Å and 1 Hf at 2.18 Å.", "r²SCAN": -4.34, "HSE06": -4.3, "PBEsol": -4.09}, {"member": "F_O–Hf_Al(0)", "note": "The F has 2 Al at 1.82 to 1.86 Å, 1 Hf at 2.17 Å and 1 O at 2.31 Å.", "r²SCAN": -1.31, "HSE06": -1.27, "PBEsol": -1.24}, {"member": "F_O–La_Al(+1)", "note": "The F has 3 Al at 1.92 to 2.17 Å and 1 La at 2.57 Å.", "r²SCAN": -0.45, "HSE06": -0.42, "PBEsol": -0.44}, {"member": "F_O–La_Al(-1)", "note": "The F has 2 Al at 1.81 to 2.03 Å, 4 O at 2.17 to 2.29 Å and 1 La at 2.33 Å.", "r²SCAN": -3.92, "HSE06": -3.88, "PBEsol": -3.71}, {"member": "F_O–Mg_Al(0)", "note": "The F has 3 Al at 1.88 to 2.17 Å and 1 Mg at 1.98 Å.", "r²SCAN": -0.47, "HSE06": -0.47, "PBEsol": -0.45}, {"member": "F_O–N_O(0)", "note": "The F has 4 Al at 1.87 to 2.26 Å.", "r²SCAN": -0.67, "HSE06": -0.66, "PBEsol": -0.65}, {"member": "F_O–Y_Al(+1)", "note": "The F has 3 Al at 1.93 to 2.20 Å and 1 Y at 2.39 Å.", "r²SCAN": -0.24, "HSE06": -0.21, "PBEsol": -0.24}, {"member": "F_O–Y_Al(-1)", "note": "The F has 1 Al at 1.72 Å and 1 Y at 2.14 Å.", "r²SCAN": -3.68, "HSE06": -3.62, "PBEsol": -3.47}, {"member": "F_O–Zn_Al(-2)", "note": "The F has 3 Al at 1.77 to 2.29 Å, 3 O at 2.16 to 2.29 Å and 1 Zn at 2.17 Å.", "r²SCAN": -4.58, "HSE06": -4.53, "PBEsol": -4.34}, {"member": "F_O–Zn_Al(0)", "note": "The F has 3 Al at 1.89 to 2.15 Å and 1 Zn at 2.36 Å.", "r²SCAN": -0.75, "HSE06": -0.72, "PBEsol": -0.75}, {"member": "F_O–Zr_Al(-2)", "note": "The F has 2 Al at 1.81 to 1.93 Å, 5 O at 2.17 to 2.36 Å and 1 Zr at 2.20 Å.", "r²SCAN": -4.38, "HSE06": -4.34, "PBEsol": -4.14}, {"member": "F_O–v_Al(-2)", "note": "The F has 3 Al at 1.87 to 2.09 Å.", "r²SCAN": -1.37, "HSE06": -1.35, "PBEsol": -1.34}, {"member": "F_O–v_O(+1)", "note": "The F has 4 Al at 1.92 to 2.17 Å.", "r²SCAN": -0.25, "HSE06": -0.25, "PBEsol": -0.23}, {"member": "F_O–v_O(-1)", "note": "The F has 3 Al at 1.73 to 2.14 Å.", "r²SCAN": -2.28, "HSE06": -2.26, "PBEsol": -2.18}], "agreement": {"margin": 0.1, "all methods": {"on_each_member's_sign": {"agree": 29, "disagree": 0, "too_close_to_tell": 1}, "on_each_pair's_order": {"agree": 409, "disagree": 0, "too_close_to_tell": 26}}, "HSE06 against r²SCAN": {"on_each_member's_sign": {"agree": 29, "disagree": 0, "too_close_to_tell": 1}, "on_each_pair's_order": {"agree": 412, "disagree": 0, "too_close_to_tell": 23}, "mean_difference": 0.0283, "mean_absolute_difference_as_percent_of_the_mean_size": 1.2, "mean_absolute_difference_in_changes_between_members_as_percent_of_their_mean_size": 0.8}, "PBEsol against r²SCAN": {"on_each_member's_sign": {"agree": 29, "disagree": 0, "too_close_to_tell": 1}, "on_each_pair's_order": {"agree": 411, "disagree": 0, "too_close_to_tell": 24}, "mean_difference": 0.119, "mean_absolute_difference_as_percent_of_the_mean_size": 5.2, "mean_absolute_difference_in_changes_between_members_as_percent_of_their_mean_size": 5.5}}}]}